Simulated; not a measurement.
{"formula": "TiNb3Te6", "space_group": "P6_322", "property": "magnetic ground state among collinear orders", "method": {"name": "r²SCAN+rVV10", "program": "dft", "known_error": "On metals with no moment on V to Ni or in an f shell in our tests, it told rightly whether a magnet has a net moment or is an antiferromagnet in 4 of 7, gave moments to 7 of 18 that have no magnetic order, and made weak magnets' moments several times too large. Its competing phases and elements may have used any of our builds. Put on one zero, their energies agreed within 0.13 meV per atom in nine of ten, but about one magnetic run in fifty ended in another state."}, "notes": ["The moments are spins alone, and a site's is that within a sphere whose radius is about 0.4 of its atom's shortest bond.", "The values with spin–orbit coupling rest on a further run, with no atom moved and the spins started along c. All the others leave it out.", "The polarisation is averaged over about 0.1 eV.", "r²SCAN+rVV10 can give a metal moments that are too large, or that the real one lacks, and can choose the wrong order."], "caution": "Some of these results are doubtful; see the notes after them.", "values": {"magnetic_order": "ferromagnetic", "kind_of_order_is_decided_in_this_method": false, "net_moment_μB_per_formula_unit": 1.08, "magnetisation_T": 0.05, "site_moments_μB": {"Ti": 0.96}, "spin_polarisation_at_fermi_level_percent": 77, "with_spin_orbit": {"sizes_of_spin_moments_μB": {"Ti": 0.96}, "net_spin_moment_μB_per_formula_unit": 1.07}, "without_it_on_the_same_k_points": {"sizes_of_spin_moments_μB": {"Ti": 0.95}, "net_spin_moment_μB_per_formula_unit": 1.06}, "list_of_orders": [{"order": "parallel spins", "energy_meV_per_magnetic_atom": 0}, {"order": "spins opposed in none of the Ti–Ti pairs at 6.47 Å and half at 7.88 Å", "energy_meV_per_magnetic_atom": 2.9}, {"order": "spins opposed in 2/3 of the Ti–Ti pairs at 6.47 Å and 1/3 at 7.88 Å", "energy_meV_per_magnetic_atom": 4.9}, {"order": "spins opposed in 2/3 of the Ti–Ti pairs at 6.47 Å and 2/3 at 7.88 Å", "energy_meV_per_magnetic_atom": 5.4}]}, "structure": {"cell": {"a": 6.471, "c": 13.874}, "sites": [["Ti", "2c", "1/3", "2/3", 0.25], ["Nb", "2a", 0, 0, 0], ["Nb", "4f", "1/3", "2/3", 0.0017], ["Te", "12i", 0.0073, 0.3343, 0.8712]], "relaxed_in": "r²SCAN+rVV10", "starting_structure": "a guess, made by putting other elements into another crystal's structure, and relaxing or resizing it with learned potentials"}, "ground_state": {"method": "r²SCAN+rVV10", "program": "dft", "energy_above_hull_meV_per_atom": 4}, "notes_on_the_results": {"notes": ["By their coarse meshes of k-points, the list's energies can be several meV off.", "The magnetic order is undecided, since the lowest states are too close to rank with confidence. One of them has opposed spins and no net moment, and the values are for another.", "This is the lowest state found from 14 collinear starts. The list's distances and energies, per Ti, are from rougher runs with fewer k-points, on one structure close to the final one. With the two compared states relaxed and with the full k-points, the best other state lies 4.0 meV per Ti higher. The list leaves out further states, from +7.4 up.", "Parallel spins gain 10.9 meV per Ti on leaving the crystal's symmetry, under which the electrons share a degenerate level's orbitals equally. That comes from filling some of those orbitals rather than others, together with the distortion, and mostly from the filling if the atoms hardly move.", "A distortion to a lower symmetry shifts atoms by up to 0.01 Å, which is averaged out in the structure that is given."]}}